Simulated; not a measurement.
{"material": "Pm-3n V₃Sn(100) on P4₂/mnm Bi₂MgO₆(100)", "family": "metals on semiconductors and insulators", "design": {"substrate": "Bi2MgO6", "film": "V3Sn", "fit": 1}, "method": "One abrupt interface between two stoichiometric slabs in vacuum, at 0 K, with the film strained to the substrate. Each crystal was relaxed beforehand in r²SCAN+rVV10 in VASP. The learned potential PET-MAD ranked its faces and endings, and with D3 chose the arrangement, and but for a ferromagnet set the film's thinning and inner displacements and each slab's far face, which DFT holds as they are. r²SCAN+rVV10 in our DFT code (PAW, 480 eV, dipole correction) relaxed up to 6 Å on each side of the interface, and the same atoms of each slab alone, for up to three pairs of endings. The values are those of the pair with the highest work of separation less what its two cuts cost in the potential. Band edges are those of the unstrained bulk crystals in HSE06, plus any spin–orbit shift from r²SCAN in VASP, lined up by the atoms' potentials in each slab's middle, and followed to the interface along any field there.", "check_against_measurements": {"summary": "The barriers were compared with published measurements on 249 pairs, whatever face was measured and with a pair's two barriers related by its measured gap, and were 0.45 eV off for electrons and 0.53 for holes (root mean square), with the largest misses on wide gaps. Their differences between two substrates under one metal beat predicting none, though for electrons only narrowly without the gaps of over 5 eV, but those between two metals on one substrate didn't: they were 0.44 eV off against 0.38, though 70% of those measured at 0.2 eV or more had the right sign. The works were compared with those of 62 pairs, mostly from liquid drops on ceramics or glass and then raised by 28% (the median by which the solid metals' calculated surface energies exceed their liquids' measured surface tensions), and were 0.76 J/m² too high on average, most of all on nitrides, SiC and diamond, and their differences were worse than predicting none (1.04 against 0.54 J/m²). The dipole is unchecked. Where two metals' barriers were calculated to differ by 0.65 eV or more, the measured difference was typically a third of that, so a ranking of metals is the calculation's, and may not hold in real contacts. The 25 electron barriers that were calculated at 0.6 eV or less, with 1.5 eV or more for holes, were 0.5 eV too low on average. About a fifth of the library was added after this comparison: most of its magnets, ordered alloys and semimetals, every crystal of over 24 atoms, and those with Pr, Nd or a noble gas. Eleven electron barriers with those metals, seven of them Cr's, were then 0.77 eV off, or 0.43 without Cr on BN, which was 2.2 eV too low. Three more were stopped unfinished.", "properties": {"electron barrier": {"bar": "missed, with an error in a change of substrate of 0.63 eV, against a bar of 0.40 and 1.31 for predicting no change", "least_change_taken_as_resolved": "0.65 eV"}, "hole barrier": {"bar": "missed, with an error in a change of substrate of 0.80 eV, against a bar of 0.40 and 1.71 for predicting no change", "least_change_taken_as_resolved": "0.8 eV"}}, "failed": {"a barrier's change between two metals on one substrate": "an error of 0.44 eV, against a bar of 0.40 and 0.38 for predicting no change", "work of separation": "an error in a change of 1.04 J/m², against a bar of 0.45 and 0.54 for predicting no change"}}, "warnings": ["Spin–orbit coupling may close or invert Bi₂MgO₆'s gap, which these edges don't allow for, so they may be out by a few tenths of an eV.", "Nothing tests whether the two crystals would react, or whether this interface could be grown. Other faces, endings or oxygen contents can give very different values."], "caution": "Some of these results are doubtful; see the notes after them.", "substrate": {"formula": "Bi2MgO6", "space_group": "P4_2/mnm", "lattice_lengths_A": [4.826, 4.826, 9.764], "face": "(100)", "cells_in_the_ending": 1, "outer_planes_before_relaxing": "O, O₂ at 0.5 Å, Bi₂Mg at 1.5 Å, O₃ at 2.4 Å", "hse06_gap_eV": 1.07, "spin_orbit_coupling_included": true, "bare_ionisation_energy_eV": 8.07, "bare_electron_affinity_eV": 7.0}, "film": {"formula": "V3Sn", "space_group": "Pm-3n", "lattice_lengths_A": [4.928, 4.928, 4.928], "face": "(100)", "cells_in_the_ending": 1, "outer_planes_before_relaxing": "V, V₂Sn at 1.2 Å, V at 2.5 Å", "bare_work_function_eV": 3.63}, "fit": "2 cells of V₃Sn(100) on 1 of Bi₂MgO₆(100), with [010] along [010], in 47.1 Å² and 130 atoms; the film is strained by −0.9% and −2.1% in the plane and +1.6% along its normal", "values": {"electron_barrier_eV": -1.13, "hole_barrier_eV": 2.2, "work_of_separation_J_per_m2": 6.39, "shortest_distance_across_A": 1.69, "interface_dipole_eV": -2.24}, "standard_errors": {"electron_barrier_eV": 1.13, "hole_barrier_eV": 1.13}, "definitions": {"electron_barrier_eV": "The substrate's conduction edge less the Fermi level.", "hole_barrier_eV": "The Fermi level less the substrate's valence edge.", "work_of_separation_J_per_m2": "The energy to part the interface into two relaxed slabs, with the film still strained.", "shortest_distance_across_A": "The shortest distance between an atom of the substrate and one of the film.", "interface_dipole_eV": "How far joining raises the film's levels against the substrate's, from where a common vacuum level puts them.", "standard_errors": "Rough allowances for tied endings, a field in a slab or charge in r²SCAN's bands. They aren't statistical, and leave out the method's own error."}, "search": ["the learned potential PET-MAD, with D3's dispersion, relaxed 32 placings of 4 pairs of endings, and has a work of separation of 6.49 J/m² for this one", "Bi₂MgO₆ ends, before relaxing and in one cell of its face, in O, O₂ at 0.5 Å, Bi₂Mg at 1.5 Å, O₃ at 2.4 Å", "V₃Sn ends, before relaxing and in one cell of its face, in V, V₂Sn at 1.2 Å, V at 2.5 Å"], "other_endings": ["in the same DFT with Bi₂MgO₆ ending in O₃, Bi₂Mg at 1.0 Å, O₃ at 1.9 Å, O₃ at 2.4 Å, which ranks 0.57 J/m² behind: electron barrier −1.19 eV, hole barrier 2.26 eV, dipole −3.05 eV and work of separation 5.84 J/m²", "in the same DFT with V₃Sn ending in V₂Sn, V at 1.2 Å, V₂Sn at 2.5 Å, which ranks 1.30 J/m² behind: electron barrier −1.08 eV, hole barrier 2.15 eV, dipole −1.39 eV and work of separation 5.10 J/m²"], "bonding": "shortest distance across 1.69 Å (V–O, the film's atom first); contacts within 1.17 times their covalent radii and 0.7 Å of both atoms' shortest: V–O 21.2 per nm² at 1.69–2.06 Å", "structure": {"cell_A": [[4.826, 0.0, 0.0], [0.0, 9.764, 0.0], [0.0, 0.0, 50.4]], "symbols": "O O O Bi Bi Mg O O O O O O Bi Bi Mg O O O O O O Bi Bi Mg O O O O O O Bi Bi Mg O O O O O O Bi Bi Mg O O O O O O Bi Bi Mg O O O O O O Bi Bi Mg O O O O O O Bi Bi Mg O O O O O O Bi Bi Mg O O O O O O Bi Bi Mg O O O V V Sn V V V Sn V V V Sn V V V Sn V V V Sn V V V Sn V V V Sn V V V Sn V V V Sn V V V Sn V", "substrate_atoms": 90, "positions_from_the_learned_potential_A": [[0.42, 8.37, 6.63], [4.3, 9.17, 6.99], [2.98, 6.19, 7.2], [2.46, 1.63, 8.18], [2.43, 7.95, 8.06], [2.33, 4.99, 8.59], [1.44, 3.27, 8.97], [1.4, 6.55, 9.24], [1.54, 9.76, 9.05], [3.93, 4.83, 9.68], [3.86, 8.11, 9.65], [3.96, 1.64, 9.62], [4.79, 6.55, 10.69], [0.04, 3.24, 10.67], [0.01, 9.74, 10.57], [0.98, 1.6, 11.49], [0.89, 8.17, 11.6], [1.0, 4.88, 11.54], [3.35, 0.0, 12.07], [3.3, 6.48, 12.12], [3.34, 3.26, 12.1], [2.41, 1.63, 13.07], [2.41, 8.14, 13.07], [2.41, 4.88, 13.07], [1.49, 3.27, 13.99], [1.49, 6.49, 13.99], [1.46, 0.0, 14.02], [3.87, 4.88, 14.52], [3.9, 8.15, 14.55], [3.9, 1.61, 14.55], [0.0, 6.51, 15.48], [0.0, 3.25, 15.48], [0.0, 0.0, 15.48], [0.93, 1.61, 16.41], [0.93, 8.15, 16.41], [0.95, 4.88, 16.43], [3.37, 0.0, 16.94], [3.34, 6.49, 16.97], [3.34, 3.27, 16.97], [2.41, 1.63, 17.89], [2.41, 8.14, 17.89], [2.41, 4.88, 17.89], [1.49, 3.27, 18.82], [1.49, 6.49, 18.82], [1.46, 0.0, 18.85], [3.87, 4.88, 19.35], [3.9, 8.15, 19.38], [3.9, 1.61, 19.38], [0.0, 6.51, 20.31], [0.0, 3.25, 20.31], [0.0, 0.0, 20.31], [0.93, 1.61, 21.23], [0.93, 8.15, 21.23], [0.95, 4.88, 21.26], [3.37, 0.0, 21.76], [3.34, 6.49, 21.79], [3.34, 3.27, 21.79], [2.41, 1.63, 22.72], [2.41, 8.14, 22.72], [2.41, 4.88, 22.72], [1.49, 3.27, 23.64], [1.49, 6.49, 23.64], [1.46, 0.0, 23.67], [3.87, 4.88, 24.18], [3.9, 8.15, 24.2], [3.9, 1.61, 24.2], [0.0, 6.51, 25.13], [0.0, 3.25, 25.13], [0.0, 0.0, 25.13], [0.94, 1.61, 26.09], [0.88, 8.17, 26.14], [0.94, 4.91, 26.15], [3.39, 9.75, 26.85], [3.35, 6.51, 26.63], [3.42, 3.2, 26.68], [2.36, 1.66, 27.61], [2.3, 8.11, 27.62], [2.57, 4.82, 27.35], [1.47, 3.43, 28.42], [3.78, 5.14, 29.09], [1.37, 0.2, 28.73], [1.55, 5.54, 30.88], [3.41, 9.39, 31.04], [3.74, 1.9, 29.21], [3.44, 6.66, 30.58], [0.03, 3.55, 29.9], [4.77, 0.49, 29.97], [0.91, 0.99, 31.71], [1.83, 7.75, 32.28], [2.39, 2.96, 32.17], [2.91, 7.28, 43.53], [1.01, 7.29, 43.52], [4.37, 4.84, 43.77], [1.96, 4.85, 42.39], [4.37, 6.02, 41.17], [4.37, 3.68, 41.16], [1.96, 7.29, 41.03], [1.97, 4.85, 39.91], [3.15, 7.3, 38.62], [0.78, 7.3, 38.62], [4.38, 4.86, 38.62], [1.98, 4.84, 37.37], [4.38, 6.01, 36.11], [4.34, 3.65, 36.17], [1.96, 7.3, 36.2], [2.11, 4.9, 34.89], [3.13, 7.16, 33.75], [0.78, 7.31, 33.79], [4.56, 4.78, 33.6], [2.12, 4.72, 32.35], [2.91, 2.4, 43.53], [1.01, 2.4, 43.52], [4.37, 9.73, 43.77], [1.96, 9.73, 42.39], [4.37, 1.13, 41.17], [4.37, 8.57, 41.16], [1.96, 2.41, 41.03], [1.97, 9.73, 39.91], [3.15, 2.42, 38.62], [0.78, 2.42, 38.62], [4.38, 9.74, 38.62], [1.96, 9.76, 37.37], [4.34, 1.16, 36.18], [4.36, 8.5, 36.21], [1.92, 2.42, 36.1], [1.94, 9.74, 34.89], [3.27, 2.4, 33.76], [0.95, 2.16, 33.35], [4.34, 9.66, 33.76], [2.15, 9.55, 32.18]], "relaxed_positions_A": [[0.42, 8.37, 6.63], [4.3, 9.17, 6.99], [2.98, 6.19, 7.2], [2.46, 1.63, 8.18], [2.43, 7.95, 8.06], [2.33, 4.99, 8.59], [1.44, 3.27, 8.97], [1.4, 6.55, 9.24], [1.54, 9.76, 9.05], [3.93, 4.83, 9.68], [3.86, 8.11, 9.65], [3.96, 1.64, 9.62], [4.79, 6.55, 10.69], [0.04, 3.24, 10.67], [0.01, 9.74, 10.57], [0.98, 1.6, 11.49], [0.89, 8.17, 11.6], [1.0, 4.88, 11.54], [3.35, 0.0, 12.07], [3.3, 6.48, 12.12], [3.34, 3.26, 12.1], [2.41, 1.63, 13.07], [2.41, 8.14, 13.07], [2.41, 4.88, 13.07], [1.49, 3.27, 13.99], [1.49, 6.49, 13.99], [1.46, 0.0, 14.02], [3.87, 4.88, 14.52], [3.9, 8.15, 14.55], [3.9, 1.61, 14.55], [0.0, 6.51, 15.48], [0.0, 3.25, 15.48], [0.0, 0.0, 15.48], [0.93, 1.61, 16.41], [0.93, 8.15, 16.41], [0.95, 4.88, 16.43], [3.37, 0.0, 16.94], [3.34, 6.49, 16.97], [3.34, 3.27, 16.97], [2.41, 1.63, 17.89], [2.41, 8.14, 17.89], [2.41, 4.88, 17.89], [1.49, 3.27, 18.82], [1.49, 6.49, 18.82], [1.46, 0.0, 18.85], [3.87, 4.88, 19.35], [3.9, 8.15, 19.38], [3.9, 1.61, 19.38], [0.0, 6.51, 20.31], [0.0, 3.25, 20.31], [0.0, 0.0, 20.31], [0.93, 1.61, 21.23], [0.93, 8.15, 21.23], [0.95, 4.88, 21.26], [3.37, 0.0, 21.76], [3.34, 6.49, 21.79], [3.34, 3.27, 21.79], [2.41, 1.63, 22.72], [2.41, 8.14, 22.72], [2.41, 4.88, 22.72], [1.49, 3.27, 23.64], [1.49, 6.49, 23.64], [1.46, 0.0, 23.67], [3.87, 4.88, 24.18], [3.9, 8.15, 24.2], [3.9, 1.61, 24.2], [0.0, 6.51, 25.13], [0.0, 3.25, 25.13], [0.0, 0.0, 25.13], [0.94, 1.61, 26.1], [0.86, 8.18, 26.12], [0.94, 4.92, 26.15], [3.38, 9.75, 26.85], [3.35, 6.51, 26.62], [3.41, 3.21, 26.67], [2.35, 1.67, 27.62], [2.29, 8.13, 27.6], [2.58, 4.83, 27.36], [1.47, 3.44, 28.43], [3.78, 5.15, 29.07], [1.37, 0.2, 28.74], [1.53, 5.47, 30.94], [3.38, 9.41, 31.07], [3.76, 1.91, 29.2], [3.33, 6.64, 30.6], [0.03, 3.59, 29.91], [4.77, 0.49, 30.0], [0.92, 0.98, 31.73], [1.82, 7.72, 32.3], [2.41, 2.92, 32.19], [2.97, 7.32, 43.61], [1.07, 7.32, 43.61], [4.43, 4.88, 43.85], [2.02, 4.89, 42.47], [4.43, 6.05, 41.25], [4.43, 3.72, 41.24], [2.02, 7.32, 41.11], [2.03, 4.88, 39.99], [3.21, 7.33, 38.71], [0.84, 7.33, 38.71], [4.44, 4.89, 38.71], [2.04, 4.81, 37.45], [4.44, 6.0, 36.17], [4.4, 3.66, 36.27], [2.03, 7.29, 36.27], [2.12, 4.91, 34.94], [3.15, 7.15, 33.77], [0.81, 7.27, 33.86], [4.58, 4.73, 33.7], [2.16, 4.66, 32.42], [2.97, 2.44, 43.61], [1.07, 2.44, 43.61], [4.43, 9.76, 43.85], [2.02, 9.77, 42.47], [4.43, 1.17, 41.25], [4.43, 8.6, 41.24], [2.02, 2.44, 41.11], [2.03, 9.77, 39.99], [3.21, 2.45, 38.71], [0.84, 2.45, 38.71], [4.44, 9.78, 38.71], [2.02, 9.74, 37.43], [4.42, 1.15, 36.21], [4.43, 8.51, 36.29], [1.98, 2.41, 36.16], [1.95, 9.71, 34.96], [3.28, 2.35, 33.78], [0.98, 2.12, 33.38], [4.35, 9.62, 33.83], [2.15, 9.53, 32.22]], "largest_force_eV_per_A": 0.044}, "notes_on_the_results": {"known_limit": "An outer plane is only partly filled on Bi₂MgO₆(100) (which keeps O of a plane of O₃). Such a face's bare levels may be far from a real surface's, and so may the line-up where the crystals hardly bond. The crystals have begun to react or mix, which the values include, where atoms have lost at least half of their shortest bonds to their own crystal and are bonded to the other: 3 O of Bi₂MgO₆ (from Bi to V). Against measurements of liquid metals on crystals with a gap, this method's works of separation did worse than predicting no change. They are those of ideal, clean faces, and can be many times the measured ones, above all on diamond, SiC and nitrides. Where a line on other endings gives only their values, their warnings weren't printed. Such an ending may have a field, charge in its bands, next to no gap or rearranged atoms, as about half of those in a test of junctions did.", "warnings": ["Alone, the slab of Bi₂MgO₆ has states deep in its gap, as a face that isn't fully reconstructed does. Its bare levels, the dipole and the work may therefore be far from a real surface's.", "The Fermi level has reached r²SCAN's own conduction band, whose carriers hold it back, so the barriers are less sure. The edges are read just behind the relaxed atoms.", "A negative barrier's size isn't reliable, since the edges were corrected after the charge had settled, and the k-mesh misses the band's extremum. It means that there is little or no barrier, and that the other is about the gap.", "The interface has rearranged, moving an atom of O in Bi₂MgO₆ by 3.3 Å. The work includes that, and another search could end elsewhere."]}, "run_times": ["structure search with the learned potential PET-MAD and D3 (130 atoms): 550 s on 16 vCPUs (AMD EPYC).", "r²SCAN+rVV10 potentials and edges of a bulk crystal in our DFT code (18 atoms): 6 s on 16 vCPUs (AMD EPYC).", "HSE06 band edges of a bulk crystal in our DFT code (18 atoms): 12 s on 16 vCPUs (AMD EPYC).", "r²SCAN+rVV10 relaxation of a slab in our DFT code, 7 runs (40 to 130 atoms): 69 to 470 s each on 16 vCPUs (AMD EPYC, Intel Xeon).", "r²SCAN+rVV10 single point of a slab in our DFT code, 3 runs (130 atoms): 288 to 483 s each on 60 vCPUs (AMD EPYC).", "r²SCAN+rVV10 single point of a slab in our DFT code, 4 runs (40 to 90 atoms): 42 to 232 s each on 16 vCPUs (AMD EPYC, Intel Xeon)."]}